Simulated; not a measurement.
{"formula": "Rb2LiPS4", "space_group": "P-1", "property": "Bader charges", "method": {"name": "r²SCAN+rVV10, with Bader's analysis of the density", "program": "our DFT code", "known_error": "In our tests on over 100 crystals, our DFT code's and VASP's mean charges of an element differed by 0.01 e in the median, and by about 0.3 e at most, in perchlorates, where our DFT code's match a calculation with all the electrons."}, "notes": ["Sites are numbered by element in the order of the structure's list, and are given only where an element's atoms differ by 0.05 e or more.", "A Bader charge is not an oxidation state: in a salt it's usually smaller, and in an alloy it also counts how the atoms share the space.", "Our own script averages the atoms' charges, and gives any maximum of the density on a bond between two like atoms of a non-metal or metalloid to those atoms.", "The remaining notes are on the crystal's structure and ground state.", "The gap in r²SCAN+rVV10 is typically 20 to 30% too narrow, by our tests."], "caution": "The crystal's structure or ground state is in some doubt; see the notes after the results.", "structure": {"cell": {"a": 6.482, "b": 6.881, "c": 10.441, "alpha": 72.65, "beta": 74.22, "gamma": 69.58}, "sites": [["Rb", "2i", 0.2261, 0.2651, 0.0945], ["Rb", "2i", 0.2684, 0.0037, 0.6987], ["Li", "2i", 0.1547, 0.5691, 0.5586], ["P", "2i", 0.3596, 0.6418, 0.2666], ["S", "2i", 0.2369, 0.8649, 0.3831], ["S", "2i", 0.2454, 0.7652, 0.0874], ["S", "2i", 0.2552, 0.377, 0.3762], ["S", "2i", 0.2956, 0.4516, 0.7678]], "relaxed_in": "r²SCAN+rVV10", "starting_structure": "a guess, made by putting other elements into another crystal's structure, and relaxing or resizing it with learned potentials"}, "values": {"mean_charges_e": {"Rb": 0.83, "Li": 0.88, "P": 1.56, "S": -1.02}, "charges_of_unlike_sites_e": {"S1": -1.0, "S2": -0.98, "S3": -1.06, "S4": -1.05}, "mean_basin_volumes_Å3": {"Rb": 27.9, "Li": 3.6, "P": 10.4, "S": 33.7}}, "ground_state": {"method": "r²SCAN+rVV10", "program": "our DFT code", "energy_above_hull_meV_per_atom": 14, "magnetic_order": "none"}, "notes_on_the_results": {"notes": ["The remaining notes are on the crystal's structure and ground state.", "The crystal lies 14 meV per atom above another structure of this formula, one from our own calculations in space group C2/c."]}, "run_times": {"this_property": ["Our DFT code, r²SCAN+rVV10 single point with Bader charges (16 atoms, 108 k-points): 20 s on 16 vCPUs (Intel Xeon)."]}}